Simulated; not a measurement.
{"what": "One Ar atom of 50 eV hits a free monolayer of h-BN, at 30° from the normal, as an ion from a plasma would", "aimed_at": "point 1 of an evenly scattered sequence, travelling at 198° from the x axis", "series": "Other records change one of the energy, the projectile, the angle, the aim and the surface.", "method": "Born–Oppenheimer dynamics on r²SCAN forces from plane-wave PAW DFT in VASP, at a cutoff of 400 eV, with the PAW files B_GW, N_GW_new and Ar_GW, the Γ point, Gaussian smearing of 0.08 eV and no dipole correction. Our script moved the atoms by velocity Verlet, with a varying time step. The slab was relaxed in r²SCAN, to forces of 0.01 eV/Å, and starts at rest, with no thermal or zero-point motion. The Ar arrives as a neutral atom with 50 eV far from the surface, and stands for an ion that has been neutralised on its way in. Atoms over 8.1 Å to the side of the first contact have a weak friction, which takes up what would have spread sideways, unless the projectile has touched them or they're off their sites. Spin-polarised states are tried as atoms come loose. They're also tried every 70 steps while a bond is broken. From 119 fs on, up to 32 more trials come every four steps while a recoil of B, C, N, O, S, Se, Mo or W that has been torn from its bonds has no moment, or has come back with a high spin (when a lower one is tried), and up to 20 of them every ten steps while a bond is broken and there's no spin. A torn recoil counts as loose. If a trial's state is lower, and the atom or group that gains the moment is loose, that gets the difference back as motion, having been pulled back by too high a state. Otherwise the difference is lost. Whatever comes clear of the slab is taken out of the cell, and its energy is corrected for the rest of its way by calculating it and the slab apart. The run ends 60 fs after the last atom had 1 eV or was on its way out, or at a limit of time or steps. It goes on for up to 510 fs after the hardest collision while a halogen, or a projectile heavier than He, is driven in and most of the energy is potential, since it may then rebound. If a bond has changed, or the slab has gained or lost an atom, it's then relaxed with its back held, which is a sudden quench.", "surface": "The sheet has the bulk crystal's lattice, and hangs free. The cell is B₇₅N₇₅, over 406 Å², and 0.0 Å thick.", "known_errors": "This is one trajectory, and no yield or mean. The first collision changes smoothly with the aim and the energy, but what leaves and what damage stays can change wholly with a shift of a few tenths of an Å, as a real surface's vibrations would bring. The surface is undamaged, where one under a plasma is soon disordered. The electrons stay in their ground state, so an ion's neutralisation energy and any heating of the electrons are left out. Along the part of its path that lies no more than 1 Å outside the slab, Lindhard and Scharff's formula puts the projectile's loss to them at 0.9 eV (2% of its energy), which is only a rough guide for so slow an atom, and ignores the slab's gap, which should lessen it. The usual cells' sizes and frictions were tested with the learned potential NEP89 and a ZBL repulsion, on 780 impacts of Ar at 25 to 75 eV on 13 surfaces, against cells of about 800 to 1,500 atoms, which for the amorphous ones were wider but no deeper. The projectile's fate was the same in 97%, and the energy that it kept differed by a mean 0.4% of the impact's. Where either cell lost an atom off its top, both lost as many in about 70%. The counts of broken bonds differed by 28% of their mean. The sheet has no substrate, which would stiffen it, and could catch or send back what passes through. This sort of impact hasn't been checked against measurements.", "depths": "Depths count down from the host's top, which is the highest atom of its own elements in the slab at rest, outside any loose molecule, and are negative above that. Bonds are judged by distance.", "first_atoms_near_the_line_of_flight_in_r²SCAN": [{"atom": "B", "depth_Å": 0.0, "off_the_line_by_Å": 1.61, "bonded_to": "3 N", "its_shortest_bond_Å": 1.44, "Bader_charge_e": 2.21}, {"atom": "N", "depth_Å": 0.0, "off_the_line_by_Å": 0.39, "bonded_to": "3 B", "its_shortest_bond_Å": 1.44, "Bader_charge_e": -2.22}, {"atom": "B", "depth_Å": 0.0, "off_the_line_by_Å": 1.49, "bonded_to": "3 N", "its_shortest_bond_Å": 1.44, "Bader_charge_e": 2.22}, {"atom": "B", "depth_Å": 0.0, "off_the_line_by_Å": 1.07, "bonded_to": "3 N", "its_shortest_bond_Å": 1.44, "Bader_charge_e": 2.22}], "the_hardest_collision": {"about": "The step with the greatest force on the projectile, before anything had left. Its potential energy counts from the slab at rest and the projectile far away, and is a single point in each method on r²SCAN's structures.", "fs": 18.7, "depth_Å": -1.24, "nearest_atom": "N", "distance_Å": 1.52, "r²SCAN_force_eV_per_Å": 36.8, "the_projectile's_kinetic_energy_eV": 27.98, "potential_energy_eV": {"r²SCAN": 16.55, "r²SCAN+rVV10": 16.39, "PBEsol": 15.53, "RPBE": 16.68}, "the_methods'_spread": "1.15 eV, which is 2% of the impact's energy"}, "afterwards": {"about": "The slab was relaxed in r²SCAN to forces of 0.07 eV/Å, which can leave a few tenths of an eV of strain. The lasting energy is that of this slab, and of each atom or group that was taken out, relaxed and at rest, over the untouched slab's and the free projectile's. The other methods' are single points on r²SCAN's structures. One k-point couples the damage to its periodic images, so each method's value includes +0.00 eV, by which a shifted 2×2 mesh changes r²SCAN's on the same structures. Places are given less the layer's own drift and ripples.", "lasting_energy_eV (negative is downhill)": {"r²SCAN": 12.68, "r²SCAN+rVV10": 12.74, "PBEsol": 13.11, "RPBE": 11.95}, "methods_on_its_sign": "they agree", "starting_places_with_no_like_atom_within_1_Å": "1 N", "net_moment_before_and_after_μB": [0.0, 1.0]}, "starting_structure": {"about": "36 atoms at and beneath the first contact, relaxed in r²SCAN. All places are in Cartesian Å, with x and y from the aim, and z from the host's top. The line of flight crosses x = y = 0 at z = 2.00.", "cell": [[18.754, -10.828, 0.0], [0.0, 21.655, 0.0], [0.0, 0.0, 14.0]], "r²SCAN_gap_on_these_k-points_eV": 5.44, "atoms": ["B 0.60 0.39 0.00", "N -0.65 -0.33 0.00", "N 1.85 -0.33 0.00", "N 0.60 1.84 0.00", "B -0.65 -1.77 0.00", "B -1.90 0.39 0.00", "B 1.85 -1.77 0.00", "N 0.60 -2.50 0.00", "B -0.65 2.56 0.00", "N -1.90 1.84 0.00", "B 3.10 0.39 0.00", "B 1.85 2.56 0.00", "N -1.90 -2.50 0.00", "N -3.15 -0.33 0.00", "N 3.10 1.84 0.00", "B -3.15 -1.77 0.00", "N 3.10 -2.50 0.00", "B 0.60 -3.94 0.00", "N -0.65 4.00 0.00", "B -3.15 2.56 0.00", "N 4.35 -0.33 0.00", "N 1.85 4.00 0.00", "B -1.90 -3.94 0.00", "B 4.35 -1.77 0.00", "B -4.40 0.39 0.00", "B 0.60 4.72 0.00", "N -0.65 -4.66 0.00", "B 4.35 2.56 0.00", "N -4.40 1.84 0.00", "B 3.10 -3.94 0.00", "N 1.85 -4.66 0.00", "B -1.90 4.72 0.00", "N -3.15 4.00 0.00", "N -4.40 -2.50 0.00", "B 5.60 0.39 0.00", "B 3.10 4.72 0.00"]}, "run_times": ["r²SCAN relaxation in VASP (150 atoms): 1,069 s on 32 vCPUs (AMD EPYC).", "single points of a free atom or molecule in VASP, in several spin states (r²SCAN), 2 runs (1 atoms): 32 to 36 s each on 16 vCPUs (AMD EPYC).", "a leg of a r²SCAN trajectory in VASP, 4 runs (151 atoms): 4,153 to 7,522 s each on 32 vCPUs (AMD EPYC).", "r²SCAN relaxation in VASP, after an impact (149 atoms): 4,885 s on 32 vCPUs (AMD EPYC).", "single points in VASP (r²SCAN, r²SCAN+rVV10, PBEsol, RPBE), 3 runs (149 to 151 atoms): 306 to 1,042 s each on 32 vCPUs (AMD EPYC, Intel Xeon).", "single points of a free atom or molecule in VASP, in several spin states (r²SCAN, r²SCAN+rVV10, PBEsol, RPBE), 2 runs (1 atoms): 54 to 65 s each on 16 vCPUs (AMD EPYC).", "single point in VASP (r²SCAN), 2 runs (149 to 150 atoms): 691 to 1,233 s each on 32 vCPUs (AMD EPYC).", "r²SCAN single point in VASP, with Bader's charges by critic2 (150 atoms): 297 s on 32 vCPUs (Intel Xeon)."]}